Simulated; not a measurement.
{"material": "amorphous La₄₅Si₃₅Sc₂₀ oxide", "family": "silicate, aluminate and oxynitride glasses", "design": {"Al": 0, "Mg": 0, "Sr": 0, "La": 45, "Y": 0, "Sc": 20, "Ta": 0, "Ti": 0, "nitrogen": 0}, "nominal_atomic_percent": {"La": 16.82, "Si": 13.08, "Sc": 7.48, "O": 62.62}, "method": "One small cell of this glass, which a learned potential quenched from the melt. r²SCAN in the DFT code relaxed the atoms without spin, in a cell whose volume the potential had set, and HSE06 was run on the result. A gap lies between a cell's highest filled and lowest empty levels at Γ, so tail and defect states count. The formation energy is from the elements' crystals and O₂ and N₂ molecules, with no correction. The quench is many orders of magnitude faster than any real melt's, and the glass has no hydrogen or pores, so a deposited film may be denser or lighter. This composition may crystallise or unmix when it is really melted.", "check_against_measurements": "None of these values has been checked against measurements.", "atoms_in_the_cell": {"La": 14, "O": 52, "Sc": 6, "Si": 11}, "shows_crystalline_order": false, "formation_energy_ev_per_atom": -3.458, "r2scan_gap_ev": 4.303, "hse06_gap_ev": 5.48, "relaxation": {"converged": true, "steps": 8, "energy_change_ev": -0.139, "largest_force_left_ev_per_angstrom": 0.034}, "structure_from_the_learned_potential": {"cubic_cell_side_angstrom": 10.606, "positions_angstrom": {"La": [[8.167, 9.451, 7.092], [3.748, 3.105, 10.585], [3.187, 1.444, 3.78], [6.251, 7.677, 0.34], [7.165, 2.711, 2.386], [5.213, 5.659, 8.012], [8.576, 2.634, 8.238], [2.047, 5.776, 3.145], [1.437, 4.093, 7.566], [1.564, 8.35, 7.55], [0.032, 3.725, 0.659], [5.359, 8.328, 4.45], [4.79, 2.301, 6.966], [8.699, 6.201, 2.567]], "O": [[8.188, 2.3, 4.486], [4.424, 4.533, 5.957], [1.601, 6.781, 9.419], [2.664, 2.078, 6.21], [6.959, 0.354, 2.089], [9.89, 6.037, 0.679], [2.3, 4.887, 0.602], [10.33, 10.29, 2.791], [6.718, 6.631, 5.919], [7.634, 10.245, 4.678], [4.541, 10.048, 2.969], [10.438, 6.742, 7.302], [9.49, 2.1, 2.107], [2.127, 10.261, 4.979], [3.869, 9.458, 8.682], [9.454, 7.89, 3.963], [0.493, 1.697, 4.243], [10.329, 2.503, 6.7], [10.452, 4.614, 2.99], [0.843, 4.753, 5.414], [3.764, 3.861, 3.434], [7.022, 4.146, 6.907], [4.865, 1.727, 1.664], [7.32, 1.181, 6.765], [1.513, 1.752, 1.933], [6.339, 4.59, 4.238], [10.141, 4.429, 8.933], [5.56, 9.616, 6.494], [8.72, 5.103, 5.023], [8.532, 0.231, 9.04], [3.974, 7.563, 7.041], [5.132, 9.978, 0.371], [3.587, 3.922, 8.417], [8.508, 9.174, 0.668], [1.387, 7.42, 4.857], [2.393, 7.292, 1.449], [7.612, 5.985, 9.612], [2.74, 0.359, 10.473], [4.784, 1.305, 9.14], [5.873, 4.01, 9.769], [6.898, 8.037, 2.613], [4.289, 6.32, 3.938], [0.104, 0.023, 10.501], [1.307, 2.347, 9.634], [8.206, 3.393, 0.063], [6.828, 5.158, 1.39], [6.176, 8.186, 8.576], [4.2, 6.553, 10.204], [1.386, 0.112, 8.186], [10.361, 9.706, 6.18], [9.725, 8.553, 9.037], [5.67, 1.604, 4.703]], "Sc": [[0.534, 9.179, 4.37], [0.994, 0.899, 6.244], [9.861, 6.439, 9.323], [10.047, 3.389, 4.717], [8.332, 9.546, 2.753], [10.324, 6.426, 5.426]], "Si": [[0.151, 1.265, 2.675], [5.374, 0.184, 1.822], [1.327, 0.728, 9.688], [9.347, 9.81, 10.034], [7.194, 5.113, 5.604], [2.614, 6.462, 0.08], [4.681, 4.803, 4.391], [4.937, 8.719, 7.665], [7.196, 1.168, 5.132], [7.182, 4.652, 10.471], [4.158, 10.598, 9.786]]}}, "structure_relaxed_by_dft": {"cubic_cell_side_angstrom": 10.606, "positions_angstrom": {"La": [[8.171, 9.448, 7.111], [3.787, 3.189, 10.559], [3.18, 1.464, 3.777], [6.188, 7.65, 0.36], [7.176, 2.717, 2.391], [5.266, 5.673, 7.971], [8.568, 2.65, 8.238], [2.059, 5.781, 3.158], [1.437, 4.083, 7.549], [1.542, 8.338, 7.567], [0.042, 3.709, 0.673], [5.352, 8.368, 4.479], [4.798, 2.297, 6.984], [8.681, 6.194, 2.566]], "O": [[8.185, 2.261, 4.47], [4.437, 4.549, 5.95], [1.599, 6.745, 9.424], [2.673, 2.09, 6.21], [6.969, 0.359, 2.099], [9.872, 6.016, 0.67], [2.264, 4.881, 0.635], [10.339, 10.295, 2.822], [6.721, 6.621, 5.904], [7.588, 10.206, 4.674], [4.542, 10.078, 2.974], [10.441, 6.73, 7.302], [9.48, 2.079, 2.108], [2.124, 10.29, 4.958], [3.878, 9.445, 8.705], [9.497, 7.888, 3.897], [0.491, 1.721, 4.264], [10.32, 2.504, 6.72], [10.434, 4.601, 2.978], [0.839, 4.744, 5.392], [3.773, 3.891, 3.429], [7.039, 4.134, 6.86], [4.893, 1.754, 1.663], [7.352, 1.167, 6.752], [1.497, 1.766, 1.962], [6.351, 4.594, 4.201], [10.133, 4.409, 8.936], [5.566, 9.645, 6.537], [8.731, 5.104, 4.999], [8.504, 0.217, 9.044], [3.985, 7.581, 7.017], [5.131, 9.986, 0.387], [3.611, 3.952, 8.414], [8.526, 9.171, 0.682], [1.393, 7.431, 4.93], [2.387, 7.292, 1.456], [7.614, 5.97, 9.567], [2.696, 0.274, 10.498], [4.717, 1.315, 9.18], [5.946, 3.956, 9.669], [6.896, 8.049, 2.612], [4.316, 6.347, 3.952], [0.064, 0.08, 10.485], [1.37, 2.346, 9.628], [8.221, 3.442, 0.132], [6.736, 5.224, 1.314], [6.164, 8.133, 8.564], [4.185, 6.491, 10.217], [1.369, 0.111, 8.183], [10.379, 9.699, 6.155], [9.726, 8.561, 9.036], [5.666, 1.606, 4.731]], "Sc": [[0.56, 9.164, 4.364], [1.009, 0.894, 6.245], [9.842, 6.403, 9.342], [10.058, 3.404, 4.709], [8.346, 9.529, 2.756], [10.332, 6.424, 5.428]], "Si": [[0.14, 1.264, 2.703], [5.385, 0.209, 1.826], [1.331, 0.727, 9.686], [9.342, 9.809, 10.034], [7.208, 5.11, 5.567], [2.597, 6.447, 0.097], [4.694, 4.823, 4.385], [4.933, 8.718, 7.679], [7.186, 1.141, 5.126], [7.176, 4.659, 10.451], [4.129, 10.588, 9.82]]}}, "run_times": ["a learned potential's quench at 7 K/ps in LAMMPS, 4 melts to a run, 4 runs (396 to 404 atoms): 3,531 to 3,586 s each on 4 vCPUs (AMD EPYC).", "a learned potential's quench of 6 small cells in LAMMPS (83 atoms): 245 s on 4 vCPUs (AMD EPYC).", "r²SCAN relaxation, 6 runs (80 to 83 atoms): 42 to 220 s each on 16 vCPUs (AMD EPYC, Intel Xeon).", "r²SCAN single point, 6 runs (80 to 83 atoms): 8 to 19 s each on 16 vCPUs (AMD EPYC, Intel Xeon).", "HSE06 single point, 6 runs (80 to 83 atoms): 63 to 253 s each on 16 vCPUs (AMD EPYC, Intel Xeon)."]}